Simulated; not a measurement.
{"material": "P-3m1 PtS₂(0001) on Fm-3m BaSe(100)", "family": "junctions of semiconductors and insulators", "design": {"substrate": "BaSe", "film": "PtS2", "fit": 1}, "method": "One abrupt interface between two stoichiometric slabs in vacuum, at 0 K, with the film strained to the substrate. Indices are on the axes of each space group's standard setting. Each crystal was relaxed beforehand in r²SCAN+rVV10 in VASP. The learned potential PET-MAD ranked its faces and endings, and with D3 chose the arrangement, and but for magnetic metals and some other magnets set the film's thinning and inner displacements and each slab's far face, which DFT holds as they are. r²SCAN+rVV10 in our DFT code (PAW, 480 eV, dipole correction) relaxed up to 6 Å on each side of the interface, and the same atoms of each slab alone, for up to three pairs of endings. The values are those of the pair with the highest work of separation less the cost of its two cuts, which is the potential's less what the bare slabs gain in DFT. Band edges are those of the unstrained bulk crystals in HSE06, plus any spin–orbit shift from r²SCAN in VASP, lined up by the atoms' potentials in each slab's middle, and followed to the interface along any field there.", "check_against_measurements": {"summary": "The valence offsets were compared with published measurements on 103 pairs, whatever face was measured, and the conduction offsets on 40, many of them derived from measured gaps. They were 0.91 and 0.93 eV off (root mean square). Half of the valence offsets were within 0.38 eV, but 19 missed by over 1 eV, and the worst by 3.9 eV. Sorted afterwards, those with a face that is said to be made neutral by a partly filled plane, or with a warning of a field, did no better than predicting no change, and those with a gap of over 6 eV were about 1.2 eV off. The work and the dipole are unchecked. About a fifth of the library was added after this comparison: most of its magnets, ordered alloys and semimetals, every crystal of over 24 atoms, and those with Pr, Nd or a noble gas.", "properties": {"valence offset": {"bar": "missed, with a mean error in a change of 0.92 eV, against a bar of 0.35 and 1.76 for predicting no change", "least_change_taken_as_resolved": "0.95 eV"}, "conduction offset": {"bar": "missed, with a mean error in a change of 0.70 eV, against a bar of 0.35 and 1.42 for predicting no change", "least_change_taken_as_resolved": "0.95 eV"}}}, "known_limit": "Our DFT code often warns that a k-mesh, which is shifted off Γ, lacks the crystal's symmetry. For 107 bulk crystals with that warning, the HSE06 gaps were within 0.1 eV of VASP's. Its effect on the slabs is untested.", "warnings": ["Nothing tests how far the two crystals would react in time, or whether this interface could be grown. Other faces, endings or oxygen contents can give very different values."], "substrate": {"formula": "BaSe", "space_group": "Fm-3m", "lattice_lengths_A": [6.609, 6.609, 6.609], "face": "(100)", "cells_in_the_ending": 1, "outer_planes_before_relaxing": "BaSe, BaSe at 3.3 Å", "on_the_relaxed_bare_face": "each element's outermost atom lies at a depth of 0.0 Å for Se and 0.0 Å for Ba", "hse06_gap_eV": 2.67, "r2scan_rvv10_gap_without_spin_orbit_coupling_eV": 2.31, "spin_orbit_coupling_included": true, "bare_ionisation_energy_eV": 4.77, "bare_electron_affinity_eV": 2.1}, "film": {"formula": "PtS2", "space_group": "P-3m1", "lattice_lengths_A": [3.556, 3.556, 5.094], "face": "(0001)", "cells_in_the_ending": 1, "outer_planes_before_relaxing": "S, Pt at 1.2 Å, S at 2.5 Å", "on_the_relaxed_bare_face": "each element's outermost atom lies at a depth of 0.0 Å for S and 1.2 Å for Pt", "note": "The lattice lengths are the unstrained crystal's, and the bare levels the strained film's.", "hse06_gap_eV": 1.2, "r2scan_rvv10_gap_without_spin_orbit_coupling_eV": 0.73, "spin_orbit_coupling_included": true, "bare_ionisation_energy_eV": 5.98, "bare_electron_affinity_eV": 4.78}, "fit": "12 cells of PtS₂(0001) on 6 of BaSe(100), with [11-20] along [01-3], in 131.0 Å² and 252 atoms; the film is strained by +3.3% and −3.5% in the plane and +0.6% along its normal", "values": {"valence_offset_eV": -0.32, "conduction_offset_eV": -1.79, "work_of_separation_J_per_m2": 0.4, "shortest_distance_across_A": 3.31, "interface_dipole_eV": 0.88, "alignment": "staggered (type II), with the lower conduction edge in PtS₂ and the higher valence edge in BaSe"}, "standard_errors": {}, "definitions": {"valence_offset_eV": "The film's valence edge less the substrate's.", "conduction_offset_eV": "The film's conduction edge less the substrate's.", "work_of_separation_J_per_m2": "The energy to part the interface into two relaxed slabs, with the film still strained.", "shortest_distance_across_A": "The shortest distance between an atom of the substrate and one of the film.", "interface_dipole_eV": "How far joining raises the film's levels against the substrate's, from where a common vacuum level puts them."}, "search": ["the learned potential PET-MAD, with D3's dispersion, relaxed 32 placings, and has a work of separation of 0.57 J/m² for this one", "BaSe ends, before relaxing and in one cell of its face, in BaSe, BaSe at 3.3 Å", "PtS₂ ends, before relaxing and in one cell of its face, in S, Pt at 1.2 Å, S at 2.5 Å"], "other_endings": [], "bonding": "shortest distance across 3.31 Å (S–Ba, the film's atom first); contacts within 1.17 times their covalent radii and 0.7 Å of both atoms' shortest: S–Ba 6.9 per nm² at 3.31–3.72 Å", "structure": {"cell_A": [[4.673, 9.347, 0.0], [-9.347, 9.347, 0.0], [0.0, 0.0, 56.0]], "symbols": "Ba Se Ba Se Ba Se Ba Se Ba Se Ba Se Ba Se Ba Se Ba Se Ba Se Ba Se Ba Se Ba Se Ba Se Ba Se Ba Se Ba Se Ba Se Ba Se Ba Se Ba Se Ba Se Ba Se Ba Se Ba Se Ba Se Ba Se Ba Se Ba Se Ba Se Ba Se Ba Se Ba Se Ba Se Ba Se Ba Se S Pt S S Pt S S Pt S S Pt S S Pt S S Pt S S Pt S S Pt S S Pt S S Pt S S Pt S S Pt S S Pt S S Pt S S Pt S S Pt S S Pt S S Pt S S Pt S S Pt S S Pt S S Pt S S Pt S S Pt S S Pt S S Pt S S Pt S S Pt S S Pt S S Pt S S Pt S S Pt S S Pt S S Pt S S Pt S S Pt S S Pt S S Pt S S Pt S S Pt S S Pt S S Pt S S Pt S S Pt S S Pt S S Pt S S Pt S S Pt S S Pt S S Pt S S Pt S S Pt S S Pt S S Pt S S Pt S S Pt S S Pt S S Pt S S Pt S S Pt S", "substrate_atoms": 72, "positions_from_the_learned_potential_A": [[-2.33, 7.01, 6.71], [-4.67, 4.68, 6.69], [-4.67, 4.68, 9.94], [-2.34, 7.02, 9.95], [-2.34, 7.01, 13.26], [-4.67, 4.67, 13.26], [-4.67, 4.67, 16.57], [-2.34, 7.01, 16.57], [-2.35, 7.0, 19.92], [-0.0, 14.01, 19.85], [-0.01, 13.98, 23.28], [-2.35, 6.99, 23.11], [-2.33, 11.69, 6.71], [-4.67, 9.35, 6.69], [-4.67, 9.35, 9.94], [-2.34, 11.69, 9.95], [-2.34, 11.68, 13.26], [-4.67, 9.35, 13.26], [-4.67, 9.35, 16.57], [-2.34, 11.68, 16.57], [-2.36, 11.68, 19.9], [-4.68, 9.34, 19.85], [-4.68, 9.34, 23.35], [-2.38, 11.68, 23.06], [-7.01, 7.01, 6.71], [-4.67, 14.03, 6.69], [-4.67, 14.03, 9.94], [-7.01, 7.02, 9.95], [-2.34, 16.36, 13.26], [-4.67, 14.02, 13.26], [-4.67, 14.02, 16.57], [-7.01, 7.01, 16.57], [-7.0, 7.0, 19.91], [-4.67, 14.03, 19.85], [-4.69, 14.03, 23.33], [-6.98, 7.0, 23.09], [-7.01, 11.69, 6.71], [0.0, 0.01, 6.69], [-9.34, 9.35, 9.94], [-7.01, 11.69, 9.95], [-7.01, 11.68, 13.26], [0.0, 0.0, 13.26], [0.0, 0.0, 16.57], [-7.01, 11.68, 16.57], [-6.99, 11.69, 19.91], [-9.34, 9.35, 19.82], [-9.32, 9.36, 23.18], [-6.99, 11.69, 23.08], [2.34, 7.01, 6.71], [0.0, 4.68, 6.69], [0.0, 4.68, 9.94], [2.34, 7.02, 9.95], [2.34, 7.01, 13.26], [0.0, 4.67, 13.26], [0.0, 4.67, 16.57], [2.34, 7.01, 16.57], [2.34, 7.0, 19.9], [0.0, 4.68, 19.85], [0.02, 4.67, 23.32], [2.33, 7.05, 23.07], [-2.33, 2.34, 6.71], [0.0, 9.35, 6.69], [0.0, 9.35, 9.94], [-2.34, 2.34, 9.95], [2.34, 11.68, 13.26], [0.0, 9.35, 13.26], [0.0, 9.35, 16.57], [-2.34, 2.34, 16.57], [-2.33, 2.34, 19.89], [-0.01, 9.35, 19.83], [-0.03, 9.35, 23.17], [2.35, 11.65, 23.04], [-3.59, 13.02, 49.31], [-1.86, 14.07, 48.07], [-3.64, 15.13, 46.85], [-3.43, 13.1, 44.22], [-1.71, 14.16, 42.98], [-3.49, 15.21, 41.75], [-3.43, 13.1, 39.09], [-1.71, 14.16, 37.86], [-3.49, 15.21, 36.63], [-3.43, 13.1, 33.96], [-1.71, 14.16, 32.73], [-3.49, 15.21, 31.5], [-3.27, 13.16, 28.82], [-1.55, 14.22, 27.59], [-3.36, 15.25, 26.35], [-5.54, 16.13, 49.31], [-3.81, 17.19, 48.07], [3.76, 8.9, 46.85], [-5.37, 16.22, 44.22], [-3.65, 17.27, 42.98], [3.91, 8.98, 41.75], [-5.37, 16.22, 39.09], [-3.65, 17.27, 37.86], [3.91, 8.98, 36.63], [-5.37, 16.22, 33.96], [-3.65, 17.27, 32.73], [3.91, 8.98, 31.5], [-5.22, 16.29, 28.81], [-3.51, 17.34, 27.55], [4.05, 9.06, 26.36], [1.86, 9.9, 49.31], [-1.08, 1.61, 48.07], [1.81, 12.02, 46.85], [2.03, 9.99, 44.22], [-0.93, 1.69, 42.98], [-2.71, 2.75, 41.75], [2.03, 9.99, 39.09], [-0.93, 1.69, 37.86], [-2.71, 2.75, 36.63], [2.03, 9.99, 33.96], [-0.93, 1.69, 32.73], [-2.71, 2.75, 31.5], [2.17, 10.03, 28.84], [-0.79, 1.76, 27.61], [-2.56, 2.84, 26.4], [-0.09, 13.02, 49.31], [-3.03, 4.73, 48.07], [-4.81, 5.79, 46.85], [0.08, 13.1, 44.22], [-2.87, 4.81, 42.98], [-4.66, 5.86, 41.75], [0.08, 13.1, 39.09], [-2.87, 4.81, 37.86], [-4.66, 5.86, 36.63], [0.08, 13.1, 33.96], [-2.87, 4.81, 32.73], [-4.66, 5.86, 31.5], [0.22, 13.18, 28.83], [-2.73, 4.88, 27.61], [-4.5, 5.93, 26.35], [-5.15, 9.9, 49.31], [-3.42, 10.96, 48.07], [-5.2, 12.02, 46.85], [-4.99, 9.99, 44.22], [-3.26, 11.04, 42.98], [-5.05, 12.09, 41.75], [-4.99, 9.99, 39.09], [-3.26, 11.04, 37.86], [-5.05, 12.09, 36.63], [-4.99, 9.99, 33.96], [-3.26, 11.04, 32.73], [-5.05, 12.09, 31.5], [-4.84, 10.05, 28.77], [-3.11, 11.11, 27.56], [-4.88, 12.18, 26.33], [-7.1, 13.02, 49.31], [-5.37, 14.07, 48.07], [2.2, 5.79, 46.85], [-6.93, 13.1, 44.22], [-5.21, 14.16, 42.98], [2.35, 5.86, 41.75], [-6.93, 13.1, 39.09], [-5.21, 14.16, 37.86], [2.35, 5.86, 36.63], [-6.93, 13.1, 33.96], [-5.21, 14.16, 32.73], [2.35, 5.86, 31.5], [-6.79, 13.14, 28.84], [-5.06, 14.21, 27.62], [2.5, 5.89, 26.37], [0.3, 6.79, 49.31], [2.03, 7.84, 48.07], [0.26, 8.9, 46.85], [0.47, 6.87, 44.22], [2.19, 7.92, 42.98], [0.4, 8.98, 41.75], [0.47, 6.87, 39.09], [2.19, 7.92, 37.86], [0.4, 8.98, 36.63], [0.47, 6.87, 33.96], [2.19, 7.92, 32.73], [0.4, 8.98, 31.5], [0.6, 6.95, 28.82], [2.34, 7.98, 27.59], [0.58, 9.06, 26.38], [-1.64, 9.9, 49.31], [0.08, 10.96, 48.07], [-1.69, 12.02, 46.85], [-1.48, 9.99, 44.22], [0.24, 11.04, 42.98], [-1.54, 12.09, 41.75], [-1.48, 9.99, 39.09], [0.24, 11.04, 37.86], [-1.54, 12.09, 36.63], [-1.48, 9.99, 33.96], [0.24, 11.04, 32.73], [-1.54, 12.09, 31.5], [-1.36, 10.03, 28.8], [0.39, 11.11, 27.62], [-1.35, 12.18, 26.36], [-6.71, 6.79, 49.31], [-4.98, 7.84, 48.07], [-6.75, 8.9, 46.85], [-6.54, 6.87, 44.22], [-4.82, 7.92, 42.98], [-6.61, 8.98, 41.75], [-6.54, 6.87, 39.09], [-4.82, 7.92, 37.86], [-6.61, 8.98, 36.63], [-6.54, 6.87, 33.96], [-4.82, 7.92, 32.73], [-6.61, 8.98, 31.5], [-6.4, 6.96, 28.78], [-4.68, 8.01, 27.54], [-6.46, 9.07, 26.3], [-8.65, 9.9, 49.31], [-6.93, 10.96, 48.07], [0.65, 2.67, 46.85], [-8.49, 9.99, 44.22], [-6.77, 11.04, 42.98], [0.79, 2.75, 41.75], [-8.49, 9.99, 39.09], [-6.77, 11.04, 37.86], [0.79, 2.75, 36.63], [-8.49, 9.99, 33.96], [-6.77, 11.04, 32.73], [0.79, 2.75, 31.5], [-8.32, 10.04, 28.79], [-6.62, 11.11, 27.56], [0.92, 2.84, 26.36], [-1.26, 3.67, 49.31], [0.47, 4.73, 48.07], [-1.3, 5.79, 46.85], [-1.09, 3.76, 44.22], [0.63, 4.81, 42.98], [-1.15, 5.86, 41.75], [-1.09, 3.76, 39.09], [0.63, 4.81, 37.86], [-1.15, 5.86, 36.63], [-1.09, 3.76, 33.96], [0.63, 4.81, 32.73], [-1.15, 5.86, 31.5], [-0.97, 3.81, 28.84], [0.77, 4.86, 27.63], [-0.98, 5.9, 26.36], [-3.2, 6.79, 49.31], [-1.47, 7.84, 48.07], [-3.25, 8.9, 46.85], [-3.04, 6.87, 44.22], [-1.32, 7.92, 42.98], [-3.1, 8.98, 41.75], [-3.04, 6.87, 39.09], [-1.32, 7.92, 37.86], [-3.1, 8.98, 36.63], [-3.04, 6.87, 33.96], [-1.32, 7.92, 32.73], [-3.1, 8.98, 31.5], [-2.9, 6.98, 28.8], [-1.16, 7.99, 27.56], [-2.94, 9.08, 26.31]], "relaxed_positions_A": [[-2.33, 7.01, 6.71], [-4.67, 4.68, 6.69], [-4.67, 4.68, 9.94], [-2.34, 7.02, 9.95], [-2.34, 7.01, 13.26], [-4.67, 4.67, 13.26], [-4.67, 4.67, 16.57], [-2.34, 7.01, 16.57], [-2.34, 7.0, 19.89], [-0.0, 14.01, 19.89], [-0.0, 13.99, 23.18], [-2.35, 6.98, 23.16], [-2.33, 11.69, 6.71], [-4.67, 9.35, 6.69], [-4.67, 9.35, 9.94], [-2.34, 11.69, 9.95], [-2.34, 11.68, 13.26], [-4.67, 9.35, 13.26], [-4.67, 9.35, 16.57], [-2.34, 11.68, 16.57], [-2.35, 11.68, 19.87], [-4.67, 9.34, 19.9], [-4.68, 9.33, 23.22], [-2.37, 11.67, 23.11], [-7.01, 7.01, 6.71], [-4.67, 14.03, 6.69], [-4.67, 14.03, 9.94], [-7.01, 7.02, 9.95], [-2.34, 16.36, 13.26], [-4.67, 14.02, 13.26], [-4.67, 14.02, 16.57], [-7.01, 7.01, 16.57], [-7.0, 7.0, 19.88], [-4.67, 14.03, 19.91], [-4.68, 14.03, 23.25], [-6.98, 7.0, 23.13], [-7.01, 11.69, 6.71], [0.0, 0.01, 6.69], [-9.34, 9.35, 9.94], [-7.01, 11.69, 9.95], [-7.01, 11.68, 13.26], [0.0, 0.0, 13.26], [0.0, 0.0, 16.57], [-7.01, 11.68, 16.57], [-7.0, 11.69, 19.88], [-9.34, 9.34, 19.86], [-9.32, 9.35, 23.1], [-6.99, 11.68, 23.12], [2.34, 7.01, 6.71], [0.0, 4.68, 6.69], [0.0, 4.68, 9.94], [2.34, 7.02, 9.95], [2.34, 7.01, 13.26], [0.0, 4.67, 13.26], [0.0, 4.67, 16.57], [2.34, 7.01, 16.57], [2.34, 7.0, 19.87], [-0.0, 4.67, 19.91], [0.02, 4.66, 23.23], [2.33, 7.05, 23.1], [-2.33, 2.34, 6.71], [0.0, 9.35, 6.69], [0.0, 9.35, 9.94], [-2.34, 2.34, 9.95], [2.34, 11.68, 13.26], [0.0, 9.35, 13.26], [0.0, 9.35, 16.57], [-2.34, 2.34, 16.57], [-2.33, 2.33, 19.85], [-0.01, 9.34, 19.86], [-0.02, 9.34, 23.1], [2.35, 11.64, 23.08], [-3.63, 13.0, 49.28], [-1.9, 14.06, 48.04], [-3.68, 15.11, 46.82], [-3.47, 13.08, 44.18], [-1.75, 14.14, 42.95], [-3.53, 15.19, 41.72], [-3.47, 13.08, 39.05], [-1.75, 14.14, 37.82], [-3.53, 15.19, 36.59], [-3.47, 13.08, 33.93], [-1.75, 14.14, 32.7], [-3.53, 15.19, 31.47], [-3.26, 13.16, 28.81], [-1.55, 14.23, 27.58], [-3.36, 15.26, 26.32], [-5.58, 16.11, 49.28], [-3.85, 17.17, 48.04], [3.72, 8.88, 46.82], [-5.42, 16.2, 44.18], [-3.7, 17.25, 42.95], [3.87, 8.96, 41.72], [-5.42, 16.2, 39.05], [-3.7, 17.25, 37.82], [3.87, 8.96, 36.59], [-5.42, 16.2, 33.93], [-3.7, 17.25, 32.7], [3.87, 8.96, 31.47], [-5.22, 16.3, 28.79], [-3.5, 17.34, 27.53], [4.05, 9.06, 26.34], [1.82, 9.88, 49.28], [-1.13, 1.59, 48.04], [1.77, 12.0, 46.82], [1.98, 9.97, 44.18], [-0.97, 1.67, 42.95], [-2.75, 2.73, 41.72], [1.98, 9.97, 39.05], [-0.97, 1.67, 37.82], [-2.75, 2.73, 36.59], [1.98, 9.97, 33.93], [-0.97, 1.67, 32.7], [-2.75, 2.73, 31.47], [2.18, 10.03, 28.83], [-0.78, 1.77, 27.6], [-2.56, 2.84, 26.37], [-0.13, 13.0, 49.28], [-3.07, 4.71, 48.04], [-4.85, 5.77, 46.82], [0.04, 13.08, 44.18], [-2.92, 4.79, 42.95], [-4.7, 5.84, 41.72], [0.04, 13.08, 39.05], [-2.92, 4.79, 37.82], [-4.7, 5.84, 36.59], [0.04, 13.08, 33.93], [-2.92, 4.79, 32.7], [-4.7, 5.84, 31.47], [0.22, 13.18, 28.81], [-2.73, 4.89, 27.59], [-4.5, 5.92, 26.32], [-5.19, 9.88, 49.28], [-3.46, 10.94, 48.04], [-5.24, 12.0, 46.82], [-5.03, 9.97, 44.18], [-3.31, 11.02, 42.95], [-5.09, 12.07, 41.72], [-5.03, 9.97, 39.05], [-3.31, 11.02, 37.82], [-5.09, 12.07, 36.59], [-5.03, 9.97, 33.93], [-3.31, 11.02, 32.7], [-5.09, 12.07, 31.47], [-4.84, 10.05, 28.73], [-3.11, 11.12, 27.54], [-4.89, 12.19, 26.32], [-7.14, 13.0, 49.28], [-5.41, 14.06, 48.04], [2.16, 5.77, 46.82], [-6.97, 13.08, 44.18], [-5.25, 14.14, 42.95], [2.31, 5.84, 41.72], [-6.97, 13.08, 39.05], [-5.25, 14.14, 37.82], [2.31, 5.84, 36.59], [-6.97, 13.08, 33.93], [-5.25, 14.14, 32.7], [2.31, 5.84, 31.47], [-6.79, 13.15, 28.83], [-5.06, 14.22, 27.61], [2.5, 5.91, 26.35], [0.26, 6.77, 49.28], [1.99, 7.82, 48.04], [0.21, 8.88, 46.82], [0.43, 6.85, 44.18], [2.15, 7.91, 42.95], [0.36, 8.96, 41.72], [0.43, 6.85, 39.05], [2.15, 7.91, 37.82], [0.36, 8.96, 36.59], [0.43, 6.85, 33.93], [2.15, 7.91, 32.7], [0.36, 8.96, 31.47], [0.6, 6.96, 28.8], [2.34, 7.99, 27.57], [0.58, 9.06, 26.34], [-1.69, 9.88, 49.28], [0.04, 10.94, 48.04], [-1.73, 12.0, 46.82], [-1.52, 9.97, 44.18], [0.2, 11.02, 42.95], [-1.58, 12.07, 41.72], [-1.52, 9.97, 39.05], [0.2, 11.02, 37.82], [-1.58, 12.07, 36.59], [-1.52, 9.97, 33.93], [0.2, 11.02, 32.7], [-1.58, 12.07, 31.47], [-1.35, 10.04, 28.78], [0.4, 11.12, 27.6], [-1.35, 12.19, 26.33], [-6.75, 6.77, 49.28], [-5.02, 7.82, 48.04], [-6.8, 8.88, 46.82], [-6.58, 6.85, 44.18], [-4.86, 7.91, 42.95], [-6.65, 8.96, 41.72], [-6.58, 6.85, 39.05], [-4.86, 7.91, 37.82], [-6.65, 8.96, 36.59], [-6.58, 6.85, 33.93], [-4.86, 7.91, 32.7], [-6.65, 8.96, 31.47], [-6.39, 6.97, 28.76], [-4.67, 8.01, 27.51], [-6.46, 9.08, 26.26], [-8.7, 9.88, 49.28], [-6.97, 10.94, 48.04], [0.6, 2.65, 46.82], [-8.53, 9.97, 44.18], [-6.81, 11.02, 42.95], [0.75, 2.73, 41.72], [-8.53, 9.97, 39.05], [-6.81, 11.02, 37.82], [0.75, 2.73, 36.59], [-8.53, 9.97, 33.93], [-6.81, 11.02, 32.7], [0.75, 2.73, 31.47], [-8.32, 10.04, 28.78], [-6.62, 11.12, 27.54], [0.92, 2.84, 26.34], [-1.3, 3.65, 49.28], [0.43, 4.71, 48.04], [-1.34, 5.77, 46.82], [-1.13, 3.74, 44.18], [0.59, 4.79, 42.95], [-1.2, 5.84, 41.72], [-1.13, 3.74, 39.05], [0.59, 4.79, 37.82], [-1.2, 5.84, 36.59], [-1.13, 3.74, 33.93], [0.59, 4.79, 32.7], [-1.2, 5.84, 31.47], [-0.96, 3.82, 28.83], [0.77, 4.88, 27.62], [-0.98, 5.91, 26.34], [-3.24, 6.77, 49.28], [-1.52, 7.82, 48.04], [-3.29, 8.88, 46.82], [-3.08, 6.85, 44.18], [-1.36, 7.91, 42.95], [-3.14, 8.96, 41.72], [-3.08, 6.85, 39.05], [-1.36, 7.91, 37.82], [-3.14, 8.96, 36.59], [-3.08, 6.85, 33.93], [-1.36, 7.91, 32.7], [-3.14, 8.96, 31.47], [-2.91, 6.98, 28.77], [-1.17, 8.0, 27.54], [-2.94, 9.08, 26.27]], "largest_force_eV_per_A": 0.013}, "run_times": ["structure search with the learned potential PET-MAD and D3 (252 atoms): 723 s on 16 vCPUs (AMD EPYC).", "r²SCAN+rVV10 potentials and edges of a bulk crystal in our DFT code, 2 runs (2 to 3 atoms): 4 to 7 s each on 16 vCPUs (AMD EPYC, Intel Xeon).", "HSE06 band edges of a bulk crystal in our DFT code, 2 runs (2 to 3 atoms): 6 s each on 16 vCPUs (AMD EPYC, Intel Xeon).", "r²SCAN+rVV10 relaxation of a slab in our DFT code, 3 runs (72 to 252 atoms): 74 to 1,180 s each on 16 vCPUs (AMD EPYC, Intel Xeon).", "r²SCAN+rVV10 single point of a slab in our DFT code, 3 runs (72 to 252 atoms): 38 to 391 s each on 16 vCPUs (AMD EPYC, Intel Xeon)."]}